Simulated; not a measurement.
{"material": "Pm-3m Sc₃InN(111) on P-3m1 ZrS₂(0001)", "family": "metals on semiconductors and insulators", "design": {"substrate": "ZrS2", "film": "Sc3InN", "fit": 1}, "method": "One abrupt interface between two stoichiometric slabs in vacuum, at 0 K, with the film strained to the substrate. Indices are on the axes of each space group's standard setting. Each crystal was relaxed beforehand in r²SCAN+rVV10 in VASP. The learned potential PET-MAD ranked its faces and endings, and with D3 chose the arrangement, and but for magnetic metals and some other magnets set the film's thinning and inner displacements and each slab's far face, which DFT holds as they are. r²SCAN+rVV10 in our DFT code (PAW, 480 eV, dipole correction) relaxed up to 6 Å on each side of the interface, and the same atoms of each slab alone, for up to three pairs of endings. The values are those of the pair with the highest work of separation less the cost of its two cuts, which is the potential's less what the bare slabs gain in DFT. Band edges are those of the unstrained bulk crystals in HSE06, plus any spin–orbit shift from r²SCAN in VASP, lined up by the atoms' potentials in each slab's middle, and followed to the interface along any field there.", "check_against_measurements": {"summary": "The barriers were compared with published measurements on 249 pairs, whatever face was measured and with a pair's two barriers related by its measured gap, and were 0.45 eV off for electrons and 0.53 for holes (root mean square), with the largest misses on wide gaps. Their differences between two substrates under one metal beat predicting none, though for electrons only narrowly without the gaps of over 5 eV, but those between two metals on one substrate didn't: they were 0.44 eV off against 0.38, though 70% of those measured at 0.2 eV or more had the right sign. The works were compared with those of 62 pairs, mostly from liquid drops on ceramics or glass and then raised by 28% (the median by which the solid metals' calculated surface energies exceed their liquids' measured surface tensions), and were 0.76 J/m² too high on average, most of all on nitrides, SiC and diamond, and their differences were worse than predicting none (1.04 against 0.54 J/m²). The dipole is unchecked. Where two metals' barriers were calculated to differ by 0.65 eV or more, the measured difference was typically a third of that, so a ranking of metals is the calculation's, and may not hold in real contacts. The 25 electron barriers that were calculated at 0.6 eV or less, with 1.5 eV or more for holes, were 0.5 eV too low on average. About a fifth of the library was added after this comparison: most of its magnets, ordered alloys and semimetals, every crystal of over 24 atoms, and those with Pr, Nd or a noble gas. Eleven electron barriers with those metals, seven of them Cr's, were then 0.77 eV off, or 0.43 without Cr on BN, which was 2.2 eV too low. Three more were stopped unfinished.", "properties": {"electron barrier": {"bar": "missed, with an error in a change of substrate of 0.63 eV, against a bar of 0.40 and 1.31 for predicting no change", "least_change_taken_as_resolved": "0.65 eV"}, "hole barrier": {"bar": "missed, with an error in a change of substrate of 0.80 eV, against a bar of 0.40 and 1.71 for predicting no change", "least_change_taken_as_resolved": "0.8 eV"}}, "failed": {"a barrier's change between two metals on one substrate": "an error of 0.44 eV, against a bar of 0.40 and 0.38 for predicting no change", "work of separation": "an error in a change of 1.04 J/m², against a bar of 0.45 and 0.54 for predicting no change"}}, "known_limit": "Against measurements of liquid metals on crystals with a gap, this method's works of separation did worse than predicting no change. They are those of ideal, clean faces, and can be many times the measured ones, above all on diamond, SiC and nitrides.", "warnings": ["Nothing tests how far the two crystals would react in time, or whether this interface could be grown. Other faces, endings or oxygen contents can give very different values."], "caution": "Some of these results are doubtful; see the notes after them.", "substrate": {"formula": "ZrS2", "space_group": "P-3m1", "lattice_lengths_A": [3.678, 3.678, 5.856], "face": "(0001)", "cells_in_the_ending": 1, "outer_planes_before_relaxing": "S, Zr at 1.4 Å, S at 2.9 Å", "on_the_relaxed_bare_face": "each element's outermost atom lies at a depth of 0.0 Å for S and 1.4 Å for Zr", "hse06_gap_eV": 1.67, "r2scan_rvv10_gap_without_spin_orbit_coupling_eV": 1.17, "spin_orbit_coupling_included": true, "bare_ionisation_energy_eV": 6.85, "bare_electron_affinity_eV": 5.17}, "film": {"formula": "Sc3InN", "space_group": "Pm-3m", "lattice_lengths_A": [4.453, 4.453, 4.453], "face": "(111)", "cells_in_the_ending": 1, "outer_planes_before_relaxing": "Sc₃In, N at 1.3 Å, Sc₃In at 2.6 Å", "on_the_relaxed_bare_face": "each element's outermost atom lies at a depth of 0.0 Å for Sc, 0.0 Å for In and 1.4 Å for N", "note": "The lattice lengths are the unstrained crystal's, and the bare levels the strained film's.", "bare_work_function_eV": 4.05}, "fit": "1 cell of Sc₃InN(111) on 3 of ZrS₂(0001), with [1-10] along [1-100], in 35.1 Å² and 61 atoms; the film is strained by +1.2% and +1.2% in the plane and −0.4% along its normal", "values": {"electron_barrier_eV": 0.25, "hole_barrier_eV": 1.42, "work_of_separation_J_per_m2": 1.87, "shortest_distance_across_A": 2.56, "interface_dipole_eV": -1.38}, "standard_errors": {"electron_barrier_eV": 0.2, "hole_barrier_eV": 0.2, "interface_dipole_eV": 0.2}, "definitions": {"electron_barrier_eV": "The substrate's conduction edge less the Fermi level.", "hole_barrier_eV": "The Fermi level less the substrate's valence edge.", "work_of_separation_J_per_m2": "The energy to part the interface into two relaxed slabs, with the film still strained.", "shortest_distance_across_A": "The shortest distance between an atom of the substrate and one of the film.", "interface_dipole_eV": "How far joining raises the film's levels against the substrate's, from where a common vacuum level puts them.", "standard_errors": "Rough allowances for tied endings, a field in a slab, charge in r²SCAN's bands or a semimetal's gap on the k-mesh. They aren't statistical, and leave out the method's own error."}, "search": ["the learned potential PET-MAD, with D3's dispersion, relaxed 32 placings of 2 pairs of endings, and has a work of separation of 2.02 J/m² for this one", "ZrS₂ ends, before relaxing and in one cell of its face, in S, Zr at 1.4 Å, S at 2.9 Å", "Sc₃InN ends, before relaxing and in one cell of its face, in Sc₃In, N at 1.3 Å, Sc₃In at 2.6 Å"], "other_endings": ["in the same DFT with Sc₃InN ending in N, Sc₃In at 1.3 Å, N at 2.6 Å, which ranks 0.86 J/m² behind: electron barrier 0.23 eV, hole barrier 1.44 eV, dipole −0.96 eV and work of separation 1.04 J/m², with a bare work function of 4.44 eV for Sc₃InN and Sc–S nearest across (its joined cell's furthest atom, of N, moved 1.63 Å; less sure, for charge in r²SCAN's own bands and a rearranged joined cell)"], "bonding": "shortest distance across 2.56 Å (In–S, the film's atom first); contacts within 1.17 times their covalent radii and 0.7 Å of both atoms' shortest: In–S 2.8 per nm² at 2.56 Å, Sc–S 17.1 per nm² at 2.62–2.66 Å", "structure": {"cell_A": [[0.0, 6.37, 0.0], [-5.517, -3.185, 0.0], [0.0, 0.0, 48.0]], "symbols": "S Zr S S Zr S S Zr S S Zr S S Zr S S Zr S S Zr S S Zr S S Zr S S Zr S S Zr S S Zr S N Sc Sc Sc In N Sc Sc Sc In N Sc Sc Sc In N Sc Sc Sc In N Sc Sc Sc In", "substrate_atoms": 36, "positions_from_the_learned_potential_A": [[-1.84, 1.05, 7.21], [-3.68, -0.01, 8.65], [-3.68, 2.12, 10.08], [-1.84, 1.06, 13.0], [-3.68, -0.0, 14.44], [-3.68, 2.12, 15.89], [-1.84, 1.06, 18.86], [-3.68, -0.0, 20.3], [-3.68, 2.12, 21.74], [-1.82, 1.08, 24.63], [-3.63, 0.02, 26.02], [-3.68, 2.13, 27.46], [-3.68, 4.24, 7.21], [-0.0, 6.36, 8.65], [-0.0, 2.12, 10.08], [-3.68, -2.12, 13.0], [0.0, 0.0, 14.44], [0.0, 2.12, 15.89], [-3.68, -2.12, 18.86], [0.0, 0.0, 20.3], [0.0, 2.12, 21.74], [-3.7, -2.11, 24.63], [-0.0, 6.33, 26.02], [-5.51, -1.05, 27.72], [-0.0, 4.24, 7.21], [-1.84, 3.17, 8.65], [-1.84, 5.3, 10.08], [0.0, 4.25, 13.0], [-1.84, 3.19, 14.44], [-1.84, 5.31, 15.89], [0.0, 4.25, 18.86], [-1.84, 3.19, 20.3], [-1.84, 5.31, 21.74], [-5.5, 1.05, 24.63], [-1.87, 3.22, 26.02], [-1.84, -1.06, 27.79], [-3.68, 2.14, 40.79], [-4.58, 3.69, 40.02], [-4.58, 0.58, 40.02], [-1.88, 2.14, 40.02], [-1.84, -1.05, 39.82], [-0.01, 2.13, 38.63], [-0.92, 3.73, 37.4], [-0.92, 0.54, 37.4], [-3.68, -1.05, 37.4], [-3.68, 2.14, 37.31], [-1.84, -1.05, 36.07], [-2.76, 0.54, 34.81], [-2.76, 3.73, 34.81], [-0.0, 5.32, 34.81], [-0.0, 2.14, 34.81], [-3.68, 2.13, 33.55], [-4.61, -2.62, 32.28], [-4.62, 0.52, 32.28], [-1.81, 2.13, 32.28], [-1.84, -1.05, 32.23], [-5.52, -1.06, 31.02], [-0.91, 3.67, 29.66], [-0.88, 0.57, 29.66], [-3.72, -1.04, 29.67], [-3.68, 2.14, 29.99]], "relaxed_positions_A": [[-1.84, 1.05, 7.21], [-3.68, -0.01, 8.65], [-3.68, 2.12, 10.08], [-1.84, 1.06, 13.0], [-3.68, 0.0, 14.44], [-3.68, 2.12, 15.89], [-1.84, 1.06, 18.86], [-3.68, 0.0, 20.3], [-3.68, 2.12, 21.74], [-1.78, 1.13, 24.65], [-3.55, 0.04, 26.05], [-3.67, 2.14, 27.46], [-3.68, 4.24, 7.21], [-0.0, 6.36, 8.65], [-0.0, 2.12, 10.08], [-3.68, -2.12, 13.0], [0.0, 0.0, 14.44], [0.0, 2.12, 15.89], [-3.68, -2.12, 18.86], [0.0, 0.0, 20.3], [0.0, 2.12, 21.74], [-3.73, -2.1, 24.65], [-0.03, 6.27, 26.04], [-5.51, -1.05, 27.78], [-0.0, 4.24, 7.21], [-1.84, 3.17, 8.65], [-1.84, 5.3, 10.08], [0.0, 4.25, 13.0], [-1.84, 3.19, 14.44], [-1.84, 5.31, 15.89], [0.0, 4.25, 18.86], [-1.84, 3.19, 20.3], [-1.84, 5.31, 21.74], [-5.49, 1.01, 24.65], [-1.91, 3.29, 26.05], [-1.83, -1.05, 27.81], [-3.67, 2.14, 40.84], [-4.57, 3.7, 40.07], [-4.57, 0.58, 40.07], [-1.87, 2.14, 40.07], [-1.83, -1.05, 39.87], [0.01, 2.14, 38.68], [-0.91, 3.73, 37.45], [-0.91, 0.55, 37.45], [-3.67, -1.04, 37.45], [-3.67, 2.14, 37.36], [-1.83, -1.05, 36.12], [-2.75, 0.55, 34.86], [-2.75, 3.73, 34.86], [0.01, 5.32, 34.86], [0.01, 2.14, 34.86], [-3.67, 2.14, 33.6], [-4.59, -2.61, 32.31], [-4.61, 0.53, 32.31], [-1.8, 2.13, 32.31], [-1.83, -1.05, 32.27], [-5.51, -1.05, 31.04], [-0.9, 3.68, 29.69], [-0.87, 0.58, 29.69], [-3.72, -1.03, 29.69], [-3.67, 2.14, 30.02]], "largest_force_eV_per_A": 0.04}, "notes_on_the_results": {"warnings": ["The Fermi level has reached r²SCAN's own conduction band, whose carriers hold it back, so the barriers are less sure. The edges are read just behind the relaxed atoms."]}, "run_times": ["structure search with the learned potential PET-MAD and D3 (61 atoms): 128 s on 16 vCPUs (AMD EPYC).", "r²SCAN+rVV10 potentials and edges of a bulk crystal in our DFT code (3 atoms): 11 s on 16 vCPUs (Intel Xeon).", "HSE06 band edges of a bulk crystal in our DFT code (3 atoms): 8 s on 16 vCPUs (AMD EPYC).", "r²SCAN+rVV10 relaxation of a slab in our DFT code, 5 runs (25 to 61 atoms): 31 to 383 s each on 16 vCPUs (AMD EPYC, Intel Xeon).", "r²SCAN+rVV10 single point of a slab in our DFT code, 5 runs (25 to 61 atoms): 25 to 134 s each on 16 vCPUs (AMD EPYC, Intel Xeon)."]}